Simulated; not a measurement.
{"formula": "Ac2H5", "space_group": "I4_1/amd", "property": "orbital make-up of the electronic states", "method": {"name": "r²SCAN, with Löwdin's projections of the states", "program": "our DFT code", "known_error": "In our tests on 61 crystals, our DFT code and VASP agreed within 0.05 eV on a centre and 1 point on a share nine times in ten, but another choice of orbitals often changes a share by 10 to 60% of itself, and typically moves a centre by 0.1 eV, or by 0.3 for an early metal's d and 0.7 for a metal's p."}, "notes": ["Our DFT code projects the states on free atoms' orbitals, made orthogonal by Löwdin's method, and our own script averages over energy, so counts and shares are approximate.", "A shell's centre is the mean energy of the middle 80% of its filled states, over all its element's atoms, and its marks are the means around their 10% and 90% points. Its count includes its share of the bonds, so a formally empty shell has one too.", "Energies are from the Fermi level, and states are counted down to −12 eV, or −17 for Ac 6d. A shell may have gaps between its marks, so its centre is a mean and needn't be a level. Weight in a distant band can pull a mark far out, and the centre too.", "Densities of states are of both spins, and are converged to about 5%, except beside narrow peaks and in dips. Those at the Fermi level are averaged over about 0.1 eV, so beside a steep edge they take in its tail.", "The rest of the states lies in shells that aren't named, such as most elements' outer s, or in no orbital, as between the atoms. Most metals' empty p shells aren't projected on, so their neighbours' counts and shares take in part of that weight.", "The d shell of Ac is wide enough to take in part of the neighbours' states, so its weight in the filled states and at the Fermi level can be too high.", "The f shell of Ac is empty in the free atom, so its count is mixed in from other states, and its weight in the filled states and at the Fermi level depends much on the projection.", "The values leave out spin–orbit coupling."], "structure": {"origin_choice": 2, "cell": {"a": 5.813, "c": 11.938}, "sites": [["Ac", "8e", 0, 0.25, 0.1221], ["H", "4a", 0, 0.75, 0.125], ["H", "16f", 0.2657, 0, 0]], "relaxed_in": "r²SCAN", "starting_structure": "a guess, made by putting other elements into another crystal's structure, and relaxing or resizing it with learned potentials"}, "values": {"filled_shells": {"Ac 6d": {"electrons_per_atom": 1.9, "centre_eV": -4.2, "lower_mark_eV": -7.7, "upper_mark_eV": -0.6}, "Ac 5f": {"electrons_per_atom": 0.4, "centre_eV": -3.89, "lower_mark_eV": -5.1, "upper_mark_eV": -1.3}, "H 1s": {"electrons_per_atom": 1.1, "centre_eV": -4.63, "lower_mark_eV": -6.0, "upper_mark_eV": -3.5}}, "states_at_the_fermi_level_per_eV_per_atom": 0.13, "mean_states_per_eV_per_atom_in_ranges_from_the_fermi_level": {"−1.5 to 0 eV": 0.094, "−0.3 to 0 eV": 0.12, "0 to 0.3 eV": 0.17, "0 to 1.5 eV": 0.28}, "shares_at_the_fermi_level_percent": {"Ac 6d": 76, "Ac 5f": 15, "H 1s": 3, "the rest": 6}, "states_at_the_fermi_level_per_eV_per_atom_of_its_element": {"Ac 6d": 0.35, "Ac 5f": 0.072, "H 1s": 0.006}}, "ground_state": {"method": "r²SCAN", "program": "our DFT code", "energy_above_hull_meV_per_atom": 1, "magnetic_order": "none"}, "notes_on_the_results": {"notes": ["Within 1.5 eV of the Fermi level the density of states, per eV and atom and averaged over about 0.1 eV, is highest (0.62) at the upper end of that range. Within 1.5 eV of the Fermi level it is lowest (0.027) at the lower end of that range."]}, "run_times": {"this_property": ["Our DFT code, r²SCAN single point with density of states (14 atoms, 7×7×7 k-mesh, 13×13×13 k-mesh for the density of states): 12 s on 16 vCPUs (AMD EPYC)."]}}